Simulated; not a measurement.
{"material": "amorphous Al₆₈Si₃₂ oxide", "family": "silicate, aluminate and oxynitride glasses", "design": {"Al": 68, "Mg": 0, "Sr": 0, "La": 0, "Y": 0, "Sc": 0, "Ta": 0, "Ti": 0, "nitrogen": 0}, "nominal_atomic_percent": {"Al": 25.56, "Si": 12.03, "O": 62.41}, "method": "One small cell of this glass, which a learned potential quenched from the melt. r²SCAN in the DFT code relaxed the atoms without spin, in a cell whose volume the potential had set, and HSE06 was run on the result. A gap lies between a cell's highest filled and lowest empty levels at Γ, so tail and defect states count. The formation energy is from the elements' crystals and O₂ and N₂ molecules, with no correction. The quench is many orders of magnitude faster than any real melt's, and the glass has no hydrogen or pores, so a deposited film may be denser or lighter. This composition may crystallise or unmix when it is really melted.", "check_against_measurements": "None of these values has been checked against measurements.", "atoms_in_the_cell": {"Al": 20, "O": 50, "Si": 10}, "shows_crystalline_order": false, "formation_energy_ev_per_atom": -3.017, "r2scan_gap_ev": 4.111, "hse06_gap_ev": 5.192, "relaxation": {"converged": true, "steps": 6, "energy_change_ev": -0.085, "largest_force_left_ev_per_angstrom": 0.027}, "structure_from_the_learned_potential": {"cubic_cell_side_angstrom": 10.033, "positions_angstrom": {"Al": [[2.293, 7.45, 5.544], [9.131, 4.95, 3.622], [8.93, 7.29, 1.268], [9.581, 1.892, 2.116], [1.211, 9.425, 0.862], [0.144, 9.132, 3.748], [8.253, 8.829, 8.249], [4.753, 9.187, 4.187], [9.922, 2.01, 9.491], [1.94, 6.068, 8.221], [5.95, 3.799, 3.85], [6.449, 7.684, 0.376], [7.998, 5.981, 8.466], [6.497, 0.953, 3.004], [7.738, 0.128, 5.689], [0.11, 4.957, 0.655], [5.759, 0.669, 8.368], [6.429, 6.417, 3.372], [5.138, 2.734, 0.974], [8.414, 7.218, 5.52]], "O": [[5.103, 1.092, 0.119], [1.125, 2.575, 5.707], [4.359, 0.22, 7.595], [7.169, 7.085, 1.87], [2.866, 9.804, 1.241], [6.343, 6.562, 9.0], [9.712, 9.611, 7.864], [7.372, 4.776, 3.493], [1.403, 8.518, 9.4], [5.189, 9.912, 2.439], [7.071, 9.852, 7.419], [8.316, 7.276, 7.327], [5.011, 5.198, 3.345], [2.777, 5.768, 2.221], [3.869, 8.335, 5.807], [1.99, 9.882, 6.921], [6.392, 3.53, 0.08], [5.528, 3.307, 5.426], [6.389, 0.074, 4.558], [5.142, 4.728, 7.66], [6.82, 7.154, 4.857], [2.921, 5.981, 4.865], [0.008, 8.547, 1.981], [8.235, 1.877, 9.006], [5.996, 2.389, 7.829], [1.502, 8.36, 4.359], [8.877, 8.911, 5.011], [1.549, 4.687, 7.307], [9.653, 5.779, 2.128], [9.161, 6.132, 9.79], [3.405, 2.845, 7.035], [3.565, 6.684, 8.151], [4.588, 7.568, 3.318], [9.703, 3.225, 3.567], [8.641, 1.616, 5.525], [0.341, 0.909, 3.617], [8.021, 1.188, 2.331], [0.333, 0.905, 0.767], [9.799, 3.264, 0.8], [5.662, 2.517, 2.681], [3.795, 0.526, 4.881], [4.452, 5.614, 0.212], [1.768, 5.307, 9.972], [1.314, 7.404, 7.123], [3.522, 3.417, 1.015], [9.455, 5.983, 4.947], [5.057, 8.616, 0.144], [1.112, 2.334, 8.352], [7.899, 4.33, 8.052], [7.988, 8.42, 9.94]], "Si": [[4.922, 3.33, 6.886], [1.112, 8.912, 7.86], [3.7, 6.182, 3.493], [7.226, 3.103, 8.816], [4.426, 9.817, 0.987], [4.842, 5.915, 8.687], [9.971, 2.076, 4.764], [3.506, 9.884, 6.314], [3.131, 4.959, 0.873], [1.765, 3.116, 7.121]]}}, "structure_relaxed_by_dft": {"cubic_cell_side_angstrom": 10.033, "positions_angstrom": {"Al": [[2.314, 7.446, 5.538], [9.13, 4.942, 3.632], [8.934, 7.273, 1.27], [9.566, 1.867, 2.104], [1.209, 9.4, 0.864], [0.174, 9.119, 3.766], [8.272, 8.829, 8.242], [4.753, 9.184, 4.219], [9.9, 1.976, 9.471], [1.949, 6.093, 8.227], [5.945, 3.808, 3.849], [6.454, 7.69, 0.367], [8.004, 5.978, 8.44], [6.502, 0.942, 3.005], [7.755, 0.129, 5.68], [0.101, 4.93, 0.649], [5.765, 0.671, 8.373], [6.409, 6.425, 3.377], [5.141, 2.752, 0.988], [8.415, 7.21, 5.502]], "O": [[5.1, 1.103, 0.137], [1.109, 2.615, 5.695], [4.361, 0.196, 7.625], [7.164, 7.076, 1.856], [2.861, 9.799, 1.251], [6.343, 6.562, 8.981], [9.729, 9.62, 7.864], [7.368, 4.791, 3.513], [1.41, 8.497, 9.397], [5.173, 9.916, 2.45], [7.08, 9.848, 7.422], [8.328, 7.28, 7.317], [5.001, 5.198, 3.319], [2.752, 5.795, 2.239], [3.875, 8.349, 5.798], [1.999, 9.879, 6.907], [6.391, 3.552, 0.087], [5.524, 3.353, 5.442], [6.402, 0.067, 4.558], [5.099, 4.711, 7.7], [6.826, 7.179, 4.844], [2.936, 5.97, 4.875], [0.023, 8.525, 1.988], [8.193, 1.867, 9.025], [5.978, 2.385, 7.827], [1.558, 8.351, 4.324], [8.904, 8.906, 5.026], [1.542, 4.704, 7.323], [9.649, 5.757, 2.122], [9.17, 6.12, 9.773], [3.377, 2.829, 7.03], [3.571, 6.706, 8.155], [4.598, 7.561, 3.333], [9.679, 3.211, 3.551], [8.642, 1.62, 5.51], [0.344, 0.898, 3.612], [8.011, 1.157, 2.295], [0.312, 0.868, 0.742], [9.784, 3.239, 0.776], [5.682, 2.515, 2.686], [3.825, 0.553, 4.916], [4.45, 5.661, 0.236], [1.771, 5.3, 9.98], [1.322, 7.412, 7.114], [3.528, 3.444, 1.032], [9.461, 5.982, 4.941], [5.062, 8.629, 0.139], [1.08, 2.336, 8.335], [7.909, 4.323, 8.04], [8.0, 8.414, 9.93]], "Si": [[4.894, 3.332, 6.888], [1.13, 8.913, 7.855], [3.698, 6.184, 3.506], [7.207, 3.113, 8.81], [4.42, 9.825, 0.998], [4.832, 5.925, 8.708], [9.976, 2.074, 4.741], [3.521, 9.885, 6.326], [3.133, 4.988, 0.894], [1.747, 3.128, 7.113]]}}, "run_times": ["a learned potential's quench at 7 K/ps in LAMMPS, 4 melts to a run, 4 runs (399 atoms): 4,864 to 4,922 s each on 4 vCPUs (Intel Xeon).", "a learned potential's quench of 6 small cells in LAMMPS (80 atoms): 203 s on 4 vCPUs (Intel Xeon).", "r²SCAN relaxation, 6 runs (77 to 80 atoms): 11 to 31 s each on 16 vCPUs (AMD EPYC, Intel Xeon).", "r²SCAN single point, 6 runs (77 to 80 atoms): 5 to 6 s each on 16 vCPUs (AMD EPYC, Intel Xeon).", "HSE06 single point, 6 runs (77 to 80 atoms): 12 to 19 s each on 16 vCPUs (AMD EPYC)."]}